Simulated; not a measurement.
{"series": "Paramagnetic Ru on a cation's site, where that cation's formal charge and the defect's charge add to +5, with S = 3/2", "what_changes": "the host or the site, and with them perhaps the atom that holds the spin", "about": "These values are gathered from the members' own records, and the series may have further members that aren't given here. A pair of members is compared in the methods that have both. The methods disagree on it if two put it in opposite orders, each by more than any stated margin, and it's otherwise too close to tell if one is within that margin. Signs are counted likewise. A percentage is null where the mean size is within the margin. Agreement between methods doesn't show that they're right.", "quantities": [{"quantity": "the isotropic hyperfine coupling of ¹⁰¹Ru, in MHz", "methods_and_checks": ["These are calculated by DFT in VASP, in HSE06, a dielectric-dependent PBE0, r²SCAN and PBEsol, all at HSE06's static structure, with no spin–orbit coupling. Even in the hybrids, a small isotropic part can be off by tens of per cent or more for that reason, as each record's tests on radicals show. Each cell has one k-point. For the same spin density a coupling goes as 1/S. Against measured couplings, HSE06's median error in size was 7% for nuclei other than transition-metal guests' own, which passed our check, and 39% for those, which missed it: d³ and d⁵ ions were too small, and the d⁷ and d⁸ ions of Co, Ni and Cu too large."], "members": [{"member": "Ru_Al(+2) in α-Al₂O₃", "HSE06": 69.6, "DD-PBE0": 78.0, "r²SCAN": 66.0, "PBEsol": 45.3}, {"member": "Ru_Ge(+1) in rutile GeO₂", "HSE06": 64.5, "DD-PBE0": 67.0, "r²SCAN": 60.5, "PBEsol": 38.6}, {"member": "Ru_Hf(+1) in monoclinic HfO₂", "HSE06": 68.7, "DD-PBE0": 68.9, "r²SCAN": 64.4, "PBEsol": 43.0}, {"member": "Ru_In(+2) in bixbyite In₂O₃", "note": "on site 1 of In's 2 kinds (6 O at a mean 2.18 Å in the crystal)", "HSE06": 65.5, "DD-PBE0": 66.8, "r²SCAN": 61.3, "PBEsol": 39.6}, {"member": "Ru_Sn(+1) in rutile SnO₂", "HSE06": 66.9, "DD-PBE0": 69.0, "r²SCAN": 63.0, "PBEsol": 41.0}, {"member": "Ru_Ti(+1) in rutile TiO₂", "HSE06": 68.9, "DD-PBE0": 62.4, "r²SCAN": 64.5, "PBEsol": 43.2}, {"member": "Ru_Ti(+1) in tetragonal SrTiO₃", "note": "its own record has a further note", "HSE06": 69.0, "DD-PBE0": 65.4, "r²SCAN": 64.5, "PBEsol": 43.5}, {"member": "Ru_Zr(+1) in monoclinic ZrO₂", "note": "a small coupling of Zr is rough", "HSE06": 68.7, "DD-PBE0": 67.6, "r²SCAN": 64.5, "PBEsol": 43.5}], "agreement": {"margin": 1.0, "all methods": {"on_each_member's_sign": {"agree": 8, "disagree": 0}, "on_each_pair's_order": {"agree": 7, "disagree": 7, "too_close_to_tell": 14}}, "DD-PBE0 against HSE06": {"on_each_member's_sign": {"agree": 8, "disagree": 0}, "on_each_pair's_order": {"agree": 7, "disagree": 7, "too_close_to_tell": 14}, "mean_difference": 0.412, "mean_absolute_difference_as_percent_of_the_mean_size": 4.7, "mean_absolute_difference_in_changes_between_members_as_percent_of_their_mean_size": 245.8}, "r²SCAN against HSE06": {"on_each_member's_sign": {"agree": 8, "disagree": 0}, "on_each_pair's_order": {"agree": 17, "disagree": 0, "too_close_to_tell": 11}, "mean_difference": -4.14, "mean_absolute_difference_as_percent_of_the_mean_size": 6.1, "mean_absolute_difference_in_changes_between_members_as_percent_of_their_mean_size": 16.4}, "PBEsol against HSE06": {"on_each_member's_sign": {"agree": 8, "disagree": 0}, "on_each_pair's_order": {"agree": 17, "disagree": 0, "too_close_to_tell": 11}, "mean_difference": -25.5, "mean_absolute_difference_as_percent_of_the_mean_size": 37.7, "mean_absolute_difference_in_changes_between_members_as_percent_of_their_mean_size": 26.9}}}, {"quantity": "the net spin in the space that is nearer to the guest than to any other atom, in electrons", "methods_and_checks": ["These are calculated by DFT in VASP, in HSE06, a dielectric-dependent PBE0, r²SCAN and PBEsol, all at HSE06's static structure, with no spin–orbit coupling. Even in the hybrids, a small isotropic part can be off by tens of per cent or more for that reason, as each record's tests on radicals show. Each cell has one k-point. For the same spin density a coupling goes as 1/S. Against measured couplings, HSE06's median error in size was 7% for nuclei other than transition-metal guests' own, which passed our check, and 39% for those, which missed it: d³ and d⁵ ions were too small, and the d⁷ and d⁸ ions of Co, Ni and Cu too large."], "members": [{"member": "Ru_Al(+2) in α-Al₂O₃", "HSE06": 2.099, "DD-PBE0": 2.161, "r²SCAN": 2.003, "PBEsol": 1.855}, {"member": "Ru_Ge(+1) in rutile GeO₂", "HSE06": 2.1, "DD-PBE0": 2.102, "r²SCAN": 1.992, "PBEsol": 1.81}, {"member": "Ru_Hf(+1) in monoclinic HfO₂", "HSE06": 2.163, "DD-PBE0": 2.141, "r²SCAN": 2.068, "PBEsol": 1.923}, {"member": "Ru_In(+2) in bixbyite In₂O₃", "note": "on site 1 of In's 2 kinds (6 O at a mean 2.18 Å in the crystal)", "HSE06": 2.198, "DD-PBE0": 2.184, "r²SCAN": 2.069, "PBEsol": 1.883}, {"member": "Ru_Sn(+1) in rutile SnO₂", "HSE06": 2.169, "DD-PBE0": 2.165, "r²SCAN": 2.059, "PBEsol": 1.891}, {"member": "Ru_Ti(+1) in rutile TiO₂", "HSE06": 2.082, "DD-PBE0": 1.98, "r²SCAN": 1.964, "PBEsol": 1.786}, {"member": "Ru_Ti(+1) in tetragonal SrTiO₃", "note": "its own record has a further note", "HSE06": 2.022, "DD-PBE0": 1.959, "r²SCAN": 1.91, "PBEsol": 1.727}, {"member": "Ru_Zr(+1) in monoclinic ZrO₂", "note": "a small coupling of Zr is rough", "HSE06": 2.154, "DD-PBE0": 2.12, "r²SCAN": 2.059, "PBEsol": 1.914}], "agreement": {"margin": 0.02, "all methods": {"on_each_member's_sign": {"agree": 8, "disagree": 0}, "on_each_pair's_order": {"agree": 15, "disagree": 5, "too_close_to_tell": 8}}, "DD-PBE0 against HSE06": {"on_each_member's_sign": {"agree": 8, "disagree": 0}, "on_each_pair's_order": {"agree": 17, "disagree": 1, "too_close_to_tell": 10}, "mean_difference": -0.0219, "mean_absolute_difference_as_percent_of_the_mean_size": 1.8, "mean_absolute_difference_in_changes_between_members_as_percent_of_their_mean_size": 82.1}, "r²SCAN against HSE06": {"on_each_member's_sign": {"agree": 8, "disagree": 0}, "on_each_pair's_order": {"agree": 19, "disagree": 0, "too_close_to_tell": 9}, "mean_difference": -0.108, "mean_absolute_difference_as_percent_of_the_mean_size": 5.1, "mean_absolute_difference_in_changes_between_members_as_percent_of_their_mean_size": 21.1}, "PBEsol against HSE06": {"on_each_member's_sign": {"agree": 8, "disagree": 0}, "on_each_pair's_order": {"agree": 19, "disagree": 2, "too_close_to_tell": 7}, "mean_difference": -0.275, "mean_absolute_difference_as_percent_of_the_mean_size": 12.9, "mean_absolute_difference_in_changes_between_members_as_percent_of_their_mean_size": 50.7}}}]}